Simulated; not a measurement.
{"material": "Im-3m Li(110) on R-3m B₆P(10-11)", "family": "metals on semiconductors and insulators", "design": {"substrate": "B6P", "film": "Li", "fit": 1}, "method": "One abrupt interface between two stoichiometric slabs in vacuum, at 0 K, with the film strained to the substrate. Indices are on the axes of each space group's standard setting. Each crystal was relaxed beforehand in r²SCAN+rVV10 in VASP. The learned potential PET-MAD ranked its faces and endings, and with D3 chose the arrangement, and but for magnetic metals and some other magnets set the film's thinning and inner displacements and each slab's far face, which DFT holds as they are. r²SCAN+rVV10 in our DFT code (PAW, 480 eV, dipole correction) relaxed up to 6 Å on each side of the interface, and the same atoms of each slab alone, for up to three pairs of endings. The values are those of the pair with the highest work of separation less the cost of its two cuts, which is the potential's less what the bare slabs gain in DFT. Band edges are those of the unstrained bulk crystals in HSE06, plus any spin–orbit shift from r²SCAN in VASP, lined up by the atoms' potentials in each slab's middle, and followed to the interface along any field there.", "check_against_measurements": {"summary": "The barriers were compared with published measurements on 249 pairs, whatever face was measured and with a pair's two barriers related by its measured gap, and were 0.45 eV off for electrons and 0.53 for holes (root mean square), with the largest misses on wide gaps. Their differences between two substrates under one metal beat predicting none, though for electrons only narrowly without the gaps of over 5 eV, but those between two metals on one substrate didn't: they were 0.44 eV off against 0.38, though 70% of those measured at 0.2 eV or more had the right sign. The works were compared with those of 62 pairs, mostly from liquid drops on ceramics or glass and then raised by 28% (the median by which the solid metals' calculated surface energies exceed their liquids' measured surface tensions), and were 0.76 J/m² too high on average, most of all on nitrides, SiC and diamond, and their differences were worse than predicting none (1.04 against 0.54 J/m²). The dipole is unchecked. Where two metals' barriers were calculated to differ by 0.65 eV or more, the measured difference was typically a third of that, so a ranking of metals is the calculation's, and may not hold in real contacts. The 25 electron barriers that were calculated at 0.6 eV or less, with 1.5 eV or more for holes, were 0.5 eV too low on average. About a fifth of the library was added after this comparison: most of its magnets, ordered alloys and semimetals, every crystal of over 24 atoms, and those with Pr, Nd or a noble gas. Eleven electron barriers with those metals, seven of them Cr's, were then 0.77 eV off, or 0.43 without Cr on BN, which was 2.2 eV too low. Three more were stopped unfinished.", "properties": {"electron barrier": {"bar": "missed, with an error in a change of substrate of 0.63 eV, against a bar of 0.40 and 1.31 for predicting no change", "least_change_taken_as_resolved": "0.65 eV"}, "hole barrier": {"bar": "missed, with an error in a change of substrate of 0.80 eV, against a bar of 0.40 and 1.71 for predicting no change", "least_change_taken_as_resolved": "0.8 eV"}}, "failed": {"a barrier's change between two metals on one substrate": "an error of 0.44 eV, against a bar of 0.40 and 0.38 for predicting no change", "work of separation": "an error in a change of 1.04 J/m², against a bar of 0.45 and 0.54 for predicting no change"}}, "known_limit": "Against measurements of liquid metals on crystals with a gap, this method's works of separation did worse than predicting no change. They are those of ideal, clean faces, and can be many times the measured ones, above all on diamond, SiC and nitrides.", "warnings": ["Nothing tests how far the two crystals would react in time, or whether this interface could be grown. Other faces, endings or oxygen contents can give very different values."], "caution": "Some of these results are doubtful; see the notes after them.", "substrate": {"formula": "B6P", "space_group": "R-3m", "lattice_lengths_A": [5.972, 5.972, 11.814], "face": "(10-11)", "cells_in_the_ending": 1, "outer_planes_before_relaxing": "P, B₂ at 0.5 Å, B₂ at 1.0 Å, B₄ at 1.9 Å", "on_the_relaxed_bare_face": "each element's outermost atom lies at a depth of 0.0 Å for P and 0.7 Å for B", "hse06_gap_eV": 3.2, "r2scan_rvv10_gap_without_spin_orbit_coupling_eV": 2.64, "spin_orbit_coupling_included": false, "bare_ionisation_energy_eV": 7.19, "bare_electron_affinity_eV": 3.99}, "film": {"formula": "Li", "space_group": "Im-3m", "lattice_lengths_A": [3.474, 3.474, 3.474], "face": "(110)", "cells_in_the_ending": 1, "outer_planes_before_relaxing": "Li, Li at 2.5 Å", "note": "The lattice lengths are the unstrained crystal's, and the bare levels the strained film's.", "bare_work_function_eV": 3.25}, "fit": "6 cells of Li(110) on 2 of B₆P(10-11), with [1-1-1] along [1-210], in 51.3 Å² and 142 atoms; the film is strained by +1.0% and −0.7% in the plane and −0.2% along its normal", "values": {"electron_barrier_eV": 0.72, "hole_barrier_eV": 2.48, "work_of_separation_J_per_m2": 2.94, "shortest_distance_across_A": 2.06, "interface_dipole_eV": -1.46}, "standard_errors": {"electron_barrier_eV": 0.07, "hole_barrier_eV": 0.07, "interface_dipole_eV": 0.07}, "definitions": {"electron_barrier_eV": "The substrate's conduction edge less the Fermi level.", "hole_barrier_eV": "The Fermi level less the substrate's valence edge.", "work_of_separation_J_per_m2": "The energy to part the interface into two relaxed slabs, with the film still strained.", "shortest_distance_across_A": "The shortest distance between an atom of the substrate and one of the film.", "interface_dipole_eV": "How far joining raises the film's levels against the substrate's, from where a common vacuum level puts them.", "standard_errors": "Rough allowances for tied endings, a field in a slab, charge in r²SCAN's bands or a semimetal's gap on the k-mesh. They aren't statistical, and leave out the method's own error."}, "search": ["the learned potential PET-MAD, with D3's dispersion, relaxed 32 placings, and has a work of separation of 3.42 J/m² for this one", "B₆P ends, before relaxing and in one cell of its face, in P, B₂ at 0.5 Å, B₂ at 1.0 Å, B₄ at 1.9 Å"], "other_endings": [], "bonding": "shortest distance across 2.06 Å (Li–B, the film's atom first); contacts within 1.17 times their covalent radii and 0.7 Å of both atoms' shortest: Li–B 62.3 per nm² at 2.06–2.46 Å, Li–P 31.2 per nm² at 2.34–2.65 Å", "structure": {"cell_A": [[-3.407, 4.905, 0.0], [-7.061, -4.905, 0.0], [0.0, 0.0, 40.96]], "symbols": "P B B B B B B B B B B B B P P B B B B B B B B B B B B P P B B B B B B B B B B B B P P B B B B B B B B B B B B P P B B B B B B B B B B B B P P B B B B B B B B B B B B P P B B B B B B B B B B B B P P B B B B B B B B B B B B P Li Li Li Li Li Li Li Li Li Li Li Li Li Li Li Li Li Li Li Li Li Li Li Li Li Li Li Li Li Li", "substrate_atoms": 112, "positions_from_the_learned_potential_A": [[-6.01, -0.55, 6.76], [-8.74, -2.44, 7.55], [-3.04, 1.53, 7.6], [-3.22, 3.2, 7.95], [-1.53, 0.77, 7.95], [-7.64, -2.87, 8.83], [-8.76, -1.25, 8.83], [-4.12, 1.92, 8.9], [-3.05, 0.38, 8.9], [-1.56, 0.84, 9.73], [-3.16, 3.15, 9.73], [-8.65, -2.38, 10.2], [-3.05, 1.52, 10.38], [-5.97, -0.51, 10.79], [-7.66, -1.68, 11.67], [-3.51, 1.2, 12.04], [-4.98, 0.18, 12.25], [-6.83, -3.05, 12.72], [-8.65, -0.43, 12.72], [-2.44, 0.8, 13.53], [-3.51, 2.34, 13.53], [-0.72, 0.64, 13.65], [-3.06, 4.01, 13.65], [-8.62, -0.42, 14.47], [-6.81, -3.03, 14.47], [-3.41, 1.26, 14.93], [-4.89, 0.24, 15.14], [-7.8, -1.78, 15.51], [-2.42, 1.95, 16.41], [-5.34, -0.07, 16.78], [-6.81, -1.09, 16.99], [-1.6, 0.59, 17.46], [-3.41, 3.2, 17.46], [-9.5, -0.47, 18.27], [-7.16, -3.83, 18.27], [-7.78, -0.63, 18.39], [-6.71, -2.17, 18.39], [-3.39, 3.22, 19.2], [-1.57, 0.61, 19.2], [-5.24, -0.0, 19.67], [-6.71, -1.03, 19.88], [-2.55, 1.86, 20.23], [-4.24, 0.69, 21.13], [-7.16, -1.34, 21.54], [-8.63, -2.36, 21.71], [-8.66, -0.67, 22.19], [-7.06, -2.98, 22.19], [-6.12, -1.74, 23.03], [-7.17, -0.22, 23.03], [-2.56, 3.01, 23.09], [-1.47, 1.45, 23.08], [-7.04, -2.99, 23.96], [-8.66, -0.65, 23.95], [-7.15, -1.34, 24.46], [-8.55, -2.31, 24.51], [-4.31, 0.64, 25.12], [-4.19, 4.36, 6.76], [-6.91, 2.47, 7.55], [-8.27, 1.53, 7.6], [-5.04, -1.7, 7.95], [-6.76, 0.77, 7.95], [-5.81, 2.04, 8.83], [-3.53, -1.25, 8.83], [-5.95, -2.99, 8.9], [-8.29, 0.38, 8.9], [-6.79, 0.84, 9.73], [-4.99, -1.75, 9.73], [-6.83, 2.53, 10.2], [-4.88, -3.39, 10.38], [-0.74, -0.51, 10.79], [-5.83, 3.22, 11.67], [-8.74, 1.2, 12.04], [-10.22, 0.18, 12.25], [-5.01, 1.86, 12.72], [-3.41, -0.43, 12.72], [-7.67, 0.8, 13.53], [-5.34, -2.57, 13.53], [-5.95, 0.64, 13.65], [-4.89, -0.9, 13.65], [-3.39, -0.42, 14.47], [-4.98, 1.87, 14.47], [-8.65, 1.26, 14.93], [-10.12, 0.24, 15.14], [-5.97, 3.12, 15.51], [-7.66, 1.95, 16.41], [-3.51, 4.83, 16.78], [-4.98, 3.81, 16.99], [-6.83, 0.59, 17.46], [-5.24, -1.7, 17.46], [-4.27, -0.47, 18.27], [-5.34, 1.07, 18.27], [-2.55, -0.63, 18.39], [-4.89, 2.74, 18.39], [-5.22, -1.69, 19.2], [-6.81, 0.61, 19.2], [-3.41, 4.9, 19.67], [-4.89, 3.88, 19.88], [-7.79, 1.86, 20.23], [-9.47, 0.69, 21.13], [-1.92, -1.34, 21.54], [-6.8, 2.55, 21.71], [-3.43, -0.67, 22.19], [-5.23, 1.93, 22.19], [-4.29, 3.17, 23.04], [-1.93, -0.22, 23.03], [-4.39, -1.89, 23.08], [-6.71, 1.45, 23.08], [-5.22, 1.92, 23.96], [-3.43, -0.65, 23.95], [-1.93, -1.34, 24.47], [-3.33, -2.31, 24.5], [-9.54, 0.63, 25.12], [-2.32, -0.98, 34.2], [-6.32, 2.28, 31.85], [-2.31, -1.0, 29.43], [-4.75, -3.28, 27.08], [-3.24, -0.94, 26.41], [-5.25, -1.8, 34.2], [-5.84, -3.45, 31.85], [-5.23, -1.82, 29.43], [-7.19, -2.68, 26.4], [-5.24, -1.77, 25.04], [-8.17, -2.62, 34.2], [-1.7, 0.64, 31.85], [-8.15, -2.63, 29.43], [-2.81, 1.66, 27.02], [-1.68, 0.62, 25.02], [-4.03, 1.47, 34.2], [-4.62, -0.18, 31.85], [-4.01, 1.45, 29.43], [-5.65, -0.3, 27.13], [-5.42, 2.21, 26.42], [-6.95, 0.65, 34.2], [-7.54, -0.99, 31.85], [-6.93, 0.64, 29.43], [-8.42, -0.91, 26.44], [-6.92, 0.62, 25.05], [-9.87, -0.16, 34.2], [-3.4, 3.09, 31.85], [-9.85, -0.18, 29.43], [-0.56, -0.35, 27.06], [-3.41, 3.12, 25.03]], "relaxed_positions_A": [[-6.01, -0.55, 6.76], [-8.74, -2.44, 7.55], [-3.04, 1.53, 7.6], [-3.22, 3.2, 7.95], [-1.53, 0.77, 7.95], [-7.64, -2.87, 8.83], [-8.76, -1.25, 8.83], [-4.12, 1.92, 8.9], [-3.05, 0.38, 8.9], [-1.56, 0.84, 9.73], [-3.16, 3.15, 9.73], [-8.65, -2.38, 10.2], [-3.05, 1.52, 10.38], [-5.97, -0.51, 10.79], [-7.66, -1.68, 11.67], [-3.51, 1.2, 12.04], [-4.98, 0.18, 12.25], [-6.83, -3.05, 12.72], [-8.65, -0.43, 12.72], [-2.44, 0.8, 13.53], [-3.51, 2.34, 13.53], [-0.72, 0.64, 13.65], [-3.06, 4.01, 13.65], [-8.62, -0.42, 14.47], [-6.81, -3.03, 14.47], [-3.41, 1.26, 14.93], [-4.89, 0.24, 15.14], [-7.8, -1.78, 15.51], [-2.42, 1.95, 16.41], [-5.34, -0.07, 16.78], [-6.81, -1.09, 16.99], [-1.6, 0.59, 17.46], [-3.41, 3.2, 17.46], [-9.5, -0.47, 18.27], [-7.16, -3.83, 18.27], [-7.78, -0.63, 18.39], [-6.71, -2.17, 18.39], [-3.39, 3.22, 19.2], [-1.57, 0.61, 19.2], [-5.24, -0.0, 19.67], [-6.71, -1.03, 19.88], [-2.56, 1.86, 20.24], [-4.25, 0.69, 21.14], [-7.17, -1.34, 21.54], [-8.64, -2.37, 21.72], [-8.67, -0.67, 22.2], [-7.06, -2.98, 22.2], [-6.12, -1.74, 23.03], [-7.17, -0.23, 23.03], [-2.56, 3.02, 23.09], [-1.47, 1.45, 23.09], [-7.04, -2.98, 23.96], [-8.66, -0.66, 23.96], [-7.16, -1.34, 24.48], [-8.55, -2.31, 24.53], [-4.31, 0.65, 25.14], [-4.19, 4.36, 6.76], [-6.91, 2.47, 7.55], [-8.27, 1.53, 7.6], [-5.04, -1.7, 7.95], [-6.76, 0.77, 7.95], [-5.81, 2.04, 8.83], [-3.53, -1.25, 8.83], [-5.95, -2.99, 8.9], [-8.29, 0.38, 8.9], [-6.79, 0.84, 9.73], [-4.99, -1.75, 9.73], [-6.83, 2.53, 10.2], [-4.88, -3.39, 10.38], [-0.74, -0.51, 10.79], [-5.83, 3.22, 11.67], [-8.74, 1.2, 12.04], [-10.22, 0.18, 12.25], [-5.01, 1.86, 12.72], [-3.41, -0.43, 12.72], [-7.67, 0.8, 13.53], [-5.34, -2.57, 13.53], [-5.95, 0.64, 13.65], [-4.89, -0.9, 13.65], [-3.39, -0.42, 14.47], [-4.98, 1.87, 14.47], [-8.65, 1.26, 14.93], [-10.12, 0.24, 15.14], [-5.97, 3.12, 15.51], [-7.66, 1.95, 16.41], [-3.51, 4.83, 16.78], [-4.98, 3.81, 16.99], [-6.83, 0.59, 17.46], [-5.24, -1.7, 17.46], [-4.27, -0.47, 18.27], [-5.34, 1.07, 18.27], [-2.55, -0.63, 18.39], [-4.89, 2.74, 18.39], [-5.22, -1.69, 19.2], [-6.81, 0.61, 19.2], [-3.41, 4.9, 19.67], [-4.89, 3.88, 19.88], [-7.8, 1.86, 20.24], [-9.48, 0.69, 21.14], [-1.93, -1.34, 21.54], [-6.81, 2.54, 21.72], [-3.43, -0.67, 22.2], [-5.23, 1.92, 22.2], [-4.3, 3.17, 23.03], [-1.94, -0.23, 23.03], [-4.39, -1.89, 23.09], [-6.71, 1.45, 23.09], [-5.22, 1.92, 23.96], [-3.43, -0.65, 23.96], [-1.93, -1.34, 24.49], [-3.32, -2.31, 24.52], [-9.55, 0.63, 25.14], [-2.32, -0.99, 34.25], [-6.32, 2.27, 31.9], [-2.3, -1.01, 29.49], [-4.76, -3.3, 27.13], [-3.22, -0.94, 26.48], [-5.24, -1.81, 34.25], [-5.83, -3.45, 31.9], [-5.22, -1.82, 29.49], [-7.2, -2.66, 26.48], [-5.24, -1.78, 25.12], [-8.16, -2.62, 34.25], [-1.69, 0.63, 31.9], [-8.14, -2.64, 29.49], [-2.84, 1.65, 27.08], [-1.68, 0.62, 25.1], [-4.02, 1.46, 34.25], [-4.61, -0.18, 31.9], [-4.0, 1.45, 29.49], [-5.63, -0.28, 27.18], [-5.41, 2.22, 26.51], [-6.94, 0.65, 34.25], [-7.53, -1.0, 31.9], [-6.92, 0.63, 29.49], [-8.43, -0.92, 26.52], [-6.91, 0.62, 25.13], [-9.86, -0.17, 34.25], [-3.4, 3.09, 31.9], [-9.85, -0.19, 29.49], [-0.52, -0.33, 27.11], [-3.41, 3.12, 25.11]], "largest_force_eV_per_A": 0.022}, "notes_on_the_results": {"warnings": ["The slab of B₆P carries a field, by which its levels are put 0.48 eV lower at the interface than in its middle. The values are less sure for that.", "Alone, the slab of B₆P has states deep in its gap, as a face that isn't fully reconstructed does. Its bare levels, the dipole and the work may therefore be far from a real surface's, and so may the line-up where the crystals hardly bond.", "The joined cell has rearranged, moving an atom of Li in Li by 2.5 Å, and another search could end elsewhere."]}, "run_times": ["structure search with the learned potential PET-MAD and D3 (142 atoms): 443 s on 16 vCPUs (AMD EPYC).", "r²SCAN+rVV10 potentials and edges of a bulk crystal in our DFT code (14 atoms): 3 s on 16 vCPUs (AMD EPYC).", "HSE06 band edges of a bulk crystal in our DFT code (14 atoms): 8 s on 16 vCPUs (AMD EPYC).", "r²SCAN+rVV10 relaxation of a slab in our DFT code, 2 runs (112 to 142 atoms): 135 to 239 s each on 16 vCPUs (Intel Xeon).", "r²SCAN+rVV10 single point of a slab in our DFT code, 3 runs (30 to 142 atoms): 19 to 107 s each on 16 vCPUs (AMD EPYC, Intel Xeon).", "r²SCAN+rVV10 relaxation of a slab in our DFT code (30 atoms): 27 s on 16 vCPUs (Intel Xeon)."]}